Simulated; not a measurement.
{"series": "Adsorption of the compounds MCl3 on hydroxylated monoclinic ZrO₂(-111), with 4.5 bridging OH per nm²", "what_changes": "the central atom M", "about": "These values are gathered from the members' own records, and the series may have further members that aren't given here. A pair of members is compared in the methods that have both. The methods disagree on it if two put it in opposite orders, each by more than any stated margin, and it's otherwise too close to tell if one is within that margin. Signs are counted likewise. A percentage is null where the mean size is within the margin. Agreement between methods doesn't show that they're right.", "quantities": [{"quantity": "adsorption energy, in eV", "methods_and_checks": ["Plane-wave PAW DFT, with one adsorbate in a periodic slab's cell. A learned potential proposed the poses, r²SCAN+rVV10 relaxed the best, and the other functionals took its lowest structure, which they relaxed again on metals and left as it was elsewhere, so another form may be lower in them. Each value is for the lowest structure found in which the adsorbate stays whole, counted from the clean slab and the free adsorbate, and is negative for binding. A member that reacted in every start, or in effect in its lowest structure, is missing. Reactions weren't searched for and no barrier was calculated, so a member with no remark on a lower product may be only metastable too. Members can also differ in their cell, as each one's coverage shows, and unlike surfaces in their slab's thickness and in how fully they're ended."], "members": [{"member": "BCl3", "note": "0.8 per nm²; B bonded to the surface's O at 1.40 Å, hydrogen-bonded, with 1 Zr–O bond of the slab opened; its class is unchecked against measurements", "r²SCAN+rVV10": -2.67, "rev-vdW-DF2": -2.3, "RPBE-D3": -2.0, "HSE06-D3": -2.87, "ωB97M-V": -2.8}, {"member": "AlCl3", "note": "0.8 per nm²; Cl bonded to the surface's Zr at 2.70 Å, hydrogen-bonded, with 1 Zr–O bond of the slab opened; counted from the monomer, though its vapour can be largely dimers; its class is unchecked against measurements", "r²SCAN+rVV10": -3.71, "rev-vdW-DF2": -3.27, "RPBE-D3": -3.01, "HSE06-D3": -4.07, "ωB97M-V": -3.81}, {"member": "PCl3", "note": "0.8 per nm²; Cl bonded to the surface's Zr at 2.96 Å, hydrogen-bonded; the search also met a lower product of a reaction, at -2.08 eV in r²SCAN+rVV10; its class is unchecked against measurements", "r²SCAN+rVV10": -0.81, "rev-vdW-DF2": -0.67, "RPBE-D3": -0.6, "HSE06-D3": -0.96, "ωB97M-V": -0.83}, {"member": "GaCl3", "note": "0.8 per nm²; Cl bonded to the surface's Zr at 2.73 Å, hydrogen-bonded, with 1 Zr–O bond of the slab opened; counted from the monomer, though its vapour can be largely dimers; its class is unchecked against measurements", "r²SCAN+rVV10": -2.92, "rev-vdW-DF2": -2.44, "RPBE-D3": -2.2, "HSE06-D3": -3.18, "ωB97M-V": -2.97}, {"member": "InCl3", "note": "0.8 per nm²; Cl bonded to the surface's Zr at 2.76 Å, hydrogen-bonded, with 1 Zr–O bond of the slab opened; counted from the monomer, though its vapour can be largely dimers; its class is unchecked against measurements", "r²SCAN+rVV10": -3.12, "rev-vdW-DF2": -2.59, "RPBE-D3": -2.37, "HSE06-D3": -3.34, "ωB97M-V": -3.15}], "agreement": {"margin": 0.05, "all methods": {"on_each_member's_sign": {"agree": 5, "disagree": 0}, "on_each_pair's_order": {"agree": 10, "disagree": 0}}, "rev-vdW-DF2 against r²SCAN+rVV10": {"on_each_member's_sign": {"agree": 5, "disagree": 0}, "on_each_pair's_order": {"agree": 10, "disagree": 0}, "mean_difference": 0.392, "mean_absolute_difference_as_percent_of_the_mean_size": 14.8, "mean_absolute_difference_in_changes_between_members_as_percent_of_their_mean_size": 14.2}, "RPBE-D3 against r²SCAN+rVV10": {"on_each_member's_sign": {"agree": 5, "disagree": 0}, "on_each_pair's_order": {"agree": 10, "disagree": 0}, "mean_difference": 0.61, "mean_absolute_difference_as_percent_of_the_mean_size": 23.1, "mean_absolute_difference_in_changes_between_members_as_percent_of_their_mean_size": 18.1}, "HSE06-D3 against r²SCAN+rVV10": {"on_each_member's_sign": {"agree": 5, "disagree": 0}, "on_each_pair's_order": {"agree": 10, "disagree": 0}, "mean_difference": -0.238, "mean_absolute_difference_as_percent_of_the_mean_size": 9.0, "mean_absolute_difference_in_changes_between_members_as_percent_of_their_mean_size": 7.7}, "ωB97M-V against r²SCAN+rVV10": {"on_each_member's_sign": {"agree": 5, "disagree": 0}, "on_each_pair's_order": {"agree": 10, "disagree": 0}, "mean_difference": -0.066, "mean_absolute_difference_as_percent_of_the_mean_size": 2.5, "mean_absolute_difference_in_changes_between_members_as_percent_of_their_mean_size": 4.6}}}]}